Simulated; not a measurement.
{"series": "The 180° wall on (010), with the tetragonal pattern reversed and the polar layers in register, which is locally Pbca, moving so that the threefold oxygens pass through the cations' plane, into the next tetrahedron along c, with a vacancy of O, with a charge of +1, at (0.25, 0.75, 0.25) of the non-polar parent's cell, in a supercell of 168 sites", "what_changes": "the crystal", "about": "These values are gathered from the members' own records, and the series may have further members that aren't given here. A pair of members is compared in the methods that have both. The methods disagree on it if two put it in opposite orders, each by more than any stated margin, and it's otherwise too close to tell if one is within that margin. Signs are counted likewise. A percentage is null where the mean size is within the margin. Agreement between methods doesn't show that they're right.", "quantities": [{"quantity": "the defect's binding energy to the wall, in eV", "methods_and_checks": ["Plane-wave PAW DFT at 0 K in the DFT code. The structures are r²SCAN+rVV10's, and the other methods are single points on those, scaled to their own lattices. No measured binding energy was found. In cells of 1.5 to 2.25 times the area, those of 54 cases in wurtzites changed on average by 7% of their mean size (one more took another form), three in PbTiO₃ by 27% and nine in HfO₂ by 23%."], "members": [{"member": "HfO₂", "r²SCAN+rVV10": 0.0, "r²SCAN": 0.0, "PBEsol": 0.002, "LDA": 0.002, "HSE06": 0.0}, {"member": "Hf₀.₅Zr₀.₅O₂ (ordered, in planes that alternate along c)", "note": "In HSE06 the DFT code warned of lost_moment.", "r²SCAN+rVV10": 0.0, "r²SCAN": 0.001, "PBEsol": 0.003, "LDA": 0.004, "HSE06": 0.001}], "agreement": {"margin": 0.02, "all methods": {"on_each_member's_sign": {"agree": 0, "disagree": 0, "too_close_to_tell": 2}, "on_each_pair's_order": {"agree": 0, "disagree": 0, "too_close_to_tell": 1}}, "r²SCAN against r²SCAN+rVV10": {"on_each_member's_sign": {"agree": 0, "disagree": 0, "too_close_to_tell": 2}, "on_each_pair's_order": {"agree": 0, "disagree": 0, "too_close_to_tell": 1}, "mean_difference": 0.0005, "mean_absolute_difference_as_percent_of_the_mean_size": null, "mean_absolute_difference_in_changes_between_members_as_percent_of_their_mean_size": null}, "PBEsol against r²SCAN+rVV10": {"on_each_member's_sign": {"agree": 0, "disagree": 0, "too_close_to_tell": 2}, "on_each_pair's_order": {"agree": 0, "disagree": 0, "too_close_to_tell": 1}, "mean_difference": 0.0025, "mean_absolute_difference_as_percent_of_the_mean_size": null, "mean_absolute_difference_in_changes_between_members_as_percent_of_their_mean_size": null}, "LDA against r²SCAN+rVV10": {"on_each_member's_sign": {"agree": 0, "disagree": 0, "too_close_to_tell": 2}, "on_each_pair's_order": {"agree": 0, "disagree": 0, "too_close_to_tell": 1}, "mean_difference": 0.003, "mean_absolute_difference_as_percent_of_the_mean_size": null, "mean_absolute_difference_in_changes_between_members_as_percent_of_their_mean_size": null}, "HSE06 against r²SCAN+rVV10": {"on_each_member's_sign": {"agree": 0, "disagree": 0, "too_close_to_tell": 2}, "on_each_pair's_order": {"agree": 0, "disagree": 0, "too_close_to_tell": 1}, "mean_difference": 0.0005, "mean_absolute_difference_as_percent_of_the_mean_size": null, "mean_absolute_difference_in_changes_between_members_as_percent_of_their_mean_size": null}}}, {"quantity": "the barrier of the step through the defect, as the mean of its two directions, less the clean wall's, in eV", "methods_and_checks": ["Plane-wave PAW DFT at 0 K in the DFT code. The structures are r²SCAN+rVV10's, and the other methods are single points on those, scaled to their own lattices. These barriers are for a periodic cell, and none has been checked against a measurement. In AlN eight defects' effects on one changed by 100% of their mean size, on average, in a cell of twice the area."], "members": [{"member": "HfO₂", "note": "Switching carries the defect along, and a wall that leaves it behind wasn't calculated.", "r²SCAN+rVV10": 0.007, "r²SCAN": 0.012, "PBEsol": 0.01, "LDA": -0.003, "HSE06": 0.014}, {"member": "Hf₀.₅Zr₀.₅O₂ (ordered, in planes that alternate along c)", "note": "In HSE06 the DFT code warned of lost_moment. Switching carries the defect along, and a wall that leaves it behind wasn't calculated.", "r²SCAN+rVV10": 0.048, "r²SCAN": 0.055, "PBEsol": 0.047, "LDA": 0.039, "HSE06": 0.049}], "agreement": {"margin": 0.02, "all methods": {"on_each_member's_sign": {"agree": 1, "disagree": 0, "too_close_to_tell": 1}, "on_each_pair's_order": {"agree": 1, "disagree": 0}}, "r²SCAN against r²SCAN+rVV10": {"on_each_member's_sign": {"agree": 1, "disagree": 0, "too_close_to_tell": 1}, "on_each_pair's_order": {"agree": 1, "disagree": 0}, "mean_difference": 0.006, "mean_absolute_difference_as_percent_of_the_mean_size": 21.8, "mean_absolute_difference_in_changes_between_members_as_percent_of_their_mean_size": 4.9}, "PBEsol against r²SCAN+rVV10": {"on_each_member's_sign": {"agree": 1, "disagree": 0, "too_close_to_tell": 1}, "on_each_pair's_order": {"agree": 1, "disagree": 0}, "mean_difference": 0.001, "mean_absolute_difference_as_percent_of_the_mean_size": 7.3, "mean_absolute_difference_in_changes_between_members_as_percent_of_their_mean_size": 9.8}, "LDA against r²SCAN+rVV10": {"on_each_member's_sign": {"agree": 1, "disagree": 0, "too_close_to_tell": 1}, "on_each_pair's_order": {"agree": 1, "disagree": 0}, "mean_difference": -0.0095, "mean_absolute_difference_as_percent_of_the_mean_size": 34.5, "mean_absolute_difference_in_changes_between_members_as_percent_of_their_mean_size": 2.4}, "HSE06 against r²SCAN+rVV10": {"on_each_member's_sign": {"agree": 1, "disagree": 0, "too_close_to_tell": 1}, "on_each_pair's_order": {"agree": 1, "disagree": 0}, "mean_difference": 0.004, "mean_absolute_difference_as_percent_of_the_mean_size": 14.5, "mean_absolute_difference_in_changes_between_members_as_percent_of_their_mean_size": 14.6}}}, {"quantity": "the highest climb to pass the defect, in the harder direction, less the clean wall's barrier, in eV", "methods_and_checks": ["Plane-wave PAW DFT at 0 K in the DFT code. The structures are r²SCAN+rVV10's, and the other methods are single points on those, scaled to their own lattices. These barriers are for a periodic cell, and none has been checked against a measurement. In AlN eight defects' effects on one changed by 100% of their mean size, on average, in a cell of twice the area."], "members": [{"member": "HfO₂", "note": "Switching carries the defect along, and a wall that leaves it behind wasn't calculated.", "r²SCAN+rVV10": 0.149, "r²SCAN": 0.157, "PBEsol": 0.137, "LDA": 0.129, "HSE06": 0.157}, {"member": "Hf₀.₅Zr₀.₅O₂ (ordered, in planes that alternate along c)", "note": "In HSE06 the DFT code warned of lost_moment. Switching carries the defect along, and a wall that leaves it behind wasn't calculated.", "r²SCAN+rVV10": 0.144, "r²SCAN": 0.152, "PBEsol": 0.132, "LDA": 0.126, "HSE06": 0.153}], "agreement": {"margin": 0.02, "all methods": {"on_each_member's_sign": {"agree": 2, "disagree": 0}, "on_each_pair's_order": {"agree": 0, "disagree": 0, "too_close_to_tell": 1}}, "r²SCAN against r²SCAN+rVV10": {"on_each_member's_sign": {"agree": 2, "disagree": 0}, "on_each_pair's_order": {"agree": 0, "disagree": 0, "too_close_to_tell": 1}, "mean_difference": 0.008, "mean_absolute_difference_as_percent_of_the_mean_size": 5.5, "mean_absolute_difference_in_changes_between_members_as_percent_of_their_mean_size": null}, "PBEsol against r²SCAN+rVV10": {"on_each_member's_sign": {"agree": 2, "disagree": 0}, "on_each_pair's_order": {"agree": 0, "disagree": 0, "too_close_to_tell": 1}, "mean_difference": -0.012, "mean_absolute_difference_as_percent_of_the_mean_size": 8.2, "mean_absolute_difference_in_changes_between_members_as_percent_of_their_mean_size": null}, "LDA against r²SCAN+rVV10": {"on_each_member's_sign": {"agree": 2, "disagree": 0}, "on_each_pair's_order": {"agree": 0, "disagree": 0, "too_close_to_tell": 1}, "mean_difference": -0.019, "mean_absolute_difference_as_percent_of_the_mean_size": 13.0, "mean_absolute_difference_in_changes_between_members_as_percent_of_their_mean_size": null}, "HSE06 against r²SCAN+rVV10": {"on_each_member's_sign": {"agree": 2, "disagree": 0}, "on_each_pair's_order": {"agree": 0, "disagree": 0, "too_close_to_tell": 1}, "mean_difference": 0.0085, "mean_absolute_difference_as_percent_of_the_mean_size": 5.8, "mean_absolute_difference_in_changes_between_members_as_percent_of_their_mean_size": null}}}]}